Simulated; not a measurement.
{"formula": "Al2GeO5", "space_group": "P-1", "property": "elastic stiffness", "method": {"name": "r²SCAN, from the stresses under strains of about 1% with the atoms relaxed, at 0 K", "program": "dft", "known_error": "In our tests of r²SCAN on semiconductors and insulators without moments, the bulk modulus was typically 6% from the measured one (167 crystals), and the shear modulus 4%, mostly too high (57)."}, "notes": ["The constants are the independent ones, in Voigt's notation, with x along a and y in the plane of a and b.", "The first three moduli are a polycrystal's, as Hill's means of Reuss's and Voigt's bounds, and they give the sound speeds and the Debye temperature. The hydrostatic bulk modulus is a single crystal's, in the limit of zero pressure. The minimum conductivity is Cahill's estimate of what vibrations alone would carry in the same solid fully disordered, at high temperature, and isn't the crystal's.", "An elastically stable crystal can still have unstable vibrations.", "The remaining notes are on the crystal's structure and ground state.", "The gap in r²SCAN is typically 20 to 30% too narrow, by our tests."], "values": {"bulk_modulus_GPa": 176, "shear_modulus_GPa": 114, "young_modulus_GPa": 281, "poisson_ratio": 0.23, "elastically_stable": true, "elastic_constants_GPa": {"C11": 357, "C12": 63.0, "C13": 113, "C22": 343, "C23": 105, "C33": 329, "C44": 110, "C55": 154, "C66": 80.4, "C14": 14.9, "C15": -20.7, "C16": -8.5, "C24": -3.7, "C25": -1.6, "C26": -5.0, "C34": -1.3, "C35": -17.4, "C36": -1.1, "C45": -5.2, "C46": -6.3, "C56": 24.7}, "density_g_per_cm3": 4.43, "hydrostatic_bulk_modulus_GPa": 175, "bulk_modulus_bounds_GPa": [175, 177], "shear_modulus_bounds_GPa": [109, 119], "universal_anisotropy_index": 0.45, "bulk_over_shear_modulus": 1.54, "young_moduli_along_x_y_z_GPa": [312, 306, 271], "linear_compressibilities_along_x_y_z_per_TPa": [1.93, 2.03, 1.75], "longitudinal_sound_speed_km_per_s": 8.6, "transverse_sound_speed_km_per_s": 5.07, "mean_sound_speed_km_per_s": 5.62, "debye_temperature_K": 785, "minimum_lattice_thermal_conductivity_W_per_m_K": 2.3}, "structure": {"cell": {"a": 5.641, "b": 7.262, "c": 8.03, "alpha": 73.91, "beta": 89.86, "gamma": 78.86}, "sites": [["Al", "2i", 0.0446, 0.3177, 0.2971], ["Al", "2i", 0.1409, 0.9025, 0.3898], ["Al", "2i", 0.3392, 0.1078, 0.0885], ["Al", "2i", 0.4484, 0.7083, 0.6974], ["Ge", "2i", 0.2059, 0.7015, 0.066], ["Ge", "2i", 0.309, 0.2944, 0.6679], ["O", "2i", 0.048, 0.2918, 0.0597], ["O", "2i", 0.0583, 0.2833, 0.5475], ["O", "2i", 0.1367, 0.8826, 0.631], ["O", "2i", 0.1639, 0.8989, 0.159], ["O", "2i", 0.2519, 0.5117, 0.7326], ["O", "2i", 0.258, 0.4882, 0.2438], ["O", "2i", 0.3215, 0.1185, 0.3183], ["O", "2i", 0.3732, 0.1029, 0.8625], ["O", "2i", 0.4425, 0.7256, 0.4607], ["O", "2i", 0.4465, 0.7171, 0.9284]], "relaxed_in": "r²SCAN", "starting_structure": "a guess, made by putting other elements into another crystal's structure, and relaxing or resizing it with learned potentials"}, "ground_state": {"method": "r²SCAN", "program": "dft", "energy_above_hull_meV_per_atom": 0, "magnetic_order": "none"}, "run_times": {"this_property": ["r²SCAN relaxation in a fixed cell for the elastic constants, 12 runs (32 atoms, 60 k-points): from 20 s (4 steps) to 38 s (5 steps) on 16 vCPUs (AMD EPYC), summing to 5.1 min."]}}